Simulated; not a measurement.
{"material": "Pnma NiSi(001) on I4/mmm Sr₂ZnN₂(001)", "family": "metals on semiconductors and insulators", "design": {"substrate": "Sr2ZnN2", "film": "NiSi", "fit": 1}, "method": "One abrupt interface between two stoichiometric slabs in vacuum, at 0 K, with the film strained to the substrate. Indices are on the axes of each space group's standard setting. Each crystal was relaxed beforehand in r²SCAN+rVV10 in VASP. The learned potential PET-MAD ranked its faces and endings, and with D3 chose the arrangement, and but for magnetic metals and some other magnets set the film's thinning and inner displacements and each slab's far face, which DFT holds as they are. r²SCAN+rVV10 in our DFT code (PAW, 480 eV, dipole correction) relaxed up to 6 Å on each side of the interface, and the same atoms of each slab alone, for up to three pairs of endings. The values are those of the pair with the highest work of separation less the cost of its two cuts, which is the potential's less what the bare slabs gain in DFT. Band edges are those of the unstrained bulk crystals in HSE06, plus any spin–orbit shift from r²SCAN in VASP, lined up by the atoms' potentials in each slab's middle, and followed to the interface along any field there.", "check_against_measurements": {"summary": "The barriers were compared with published measurements on 249 pairs, whatever face was measured and with a pair's two barriers related by its measured gap, and were 0.45 eV off for electrons and 0.53 for holes (root mean square), with the largest misses on wide gaps. Their differences between two substrates under one metal beat predicting none, though for electrons only narrowly without the gaps of over 5 eV, but those between two metals on one substrate didn't: they were 0.44 eV off against 0.38, though 70% of those measured at 0.2 eV or more had the right sign. The works were compared with those of 62 pairs, mostly from liquid drops on ceramics or glass and then raised by 28% (the median by which the solid metals' calculated surface energies exceed their liquids' measured surface tensions), and were 0.76 J/m² too high on average, most of all on nitrides, SiC and diamond, and their differences were worse than predicting none (1.04 against 0.54 J/m²). The dipole is unchecked. Where two metals' barriers were calculated to differ by 0.65 eV or more, the measured difference was typically a third of that, so a ranking of metals is the calculation's, and may not hold in real contacts. The 25 electron barriers that were calculated at 0.6 eV or less, with 1.5 eV or more for holes, were 0.5 eV too low on average. About a fifth of the library was added after this comparison: most of its magnets, ordered alloys and semimetals, every crystal of over 24 atoms, and those with Pr, Nd or a noble gas. Eleven electron barriers with those metals, seven of them Cr's, were then 0.77 eV off, or 0.43 without Cr on BN, which was 2.2 eV too low. Three more were stopped unfinished.", "properties": {"electron barrier": {"bar": "missed, with an error in a change of substrate of 0.63 eV, against a bar of 0.40 and 1.31 for predicting no change", "least_change_taken_as_resolved": "0.65 eV"}, "hole barrier": {"bar": "missed, with an error in a change of substrate of 0.80 eV, against a bar of 0.40 and 1.71 for predicting no change", "least_change_taken_as_resolved": "0.8 eV"}}, "failed": {"a barrier's change between two metals on one substrate": "an error of 0.44 eV, against a bar of 0.40 and 0.38 for predicting no change", "work of separation": "an error in a change of 1.04 J/m², against a bar of 0.45 and 0.54 for predicting no change"}}, "known_limit": "Against measurements of liquid metals on crystals with a gap, this method's works of separation did worse than predicting no change. They are those of ideal, clean faces, and can be many times the measured ones, above all on diamond, SiC and nitrides. Our DFT code often warns that a k-mesh, which is shifted off Γ, lacks the crystal's symmetry. For 107 bulk crystals with that warning, the HSE06 gaps were within 0.1 eV of VASP's. Its effect on the slabs is untested.", "warnings": ["Nothing tests how far the two crystals would react in time, or whether this interface could be grown. Other faces, endings or oxygen contents can give very different values."], "caution": "Some of these results are doubtful; see the notes after them.", "substrate": {"formula": "Sr2ZnN2", "space_group": "I4/mmm", "lattice_lengths_A": [3.841, 3.841, 12.784], "face": "(001)", "cells_in_the_ending": 1, "outer_planes_before_relaxing": "SrN, Zn at 2.0 Å", "on_the_relaxed_bare_face": "each element's outermost atom lies at a depth of 0.0 Å for Sr, 0.2 Å for N and 2.1 Å for Zn", "hse06_gap_eV": 1.62, "r2scan_rvv10_gap_without_spin_orbit_coupling_eV": 1.08, "spin_orbit_coupling_included": true, "bare_ionisation_energy_eV": 2.22, "bare_electron_affinity_eV": 0.6}, "film": {"formula": "NiSi", "space_group": "Pnma", "lattice_lengths_A": [5.109, 3.329, 5.567], "face": "(001)", "cells_in_the_ending": 1, "outer_planes_before_relaxing": "Si, Ni at 0.6 Å, Ni at 1.3 Å, Si at 1.9 Å", "on_the_relaxed_bare_face": "each element's outermost atom lies at a depth of 0.0 Å for Si and 0.6 Å for Ni", "note": "The lattice lengths are the unstrained crystal's, and the bare levels the strained film's.", "bare_work_function_eV": 4.55}, "fit": "5 cells of NiSi(001) on 6 of Sr₂ZnN₂(001), with [120] along [2-10], in 88.5 Å² and 220 atoms; the film is strained by +3.2% and +0.9% in the plane and −3.0% along its normal", "values": {"electron_barrier_eV": 0.64, "hole_barrier_eV": 0.98, "work_of_separation_J_per_m2": 1.65, "shortest_distance_across_A": 1.73, "interface_dipole_eV": 3.31}, "standard_errors": {}, "definitions": {"electron_barrier_eV": "The substrate's conduction edge less the Fermi level.", "hole_barrier_eV": "The Fermi level less the substrate's valence edge.", "work_of_separation_J_per_m2": "The energy to part the interface into two relaxed slabs, with the film still strained.", "shortest_distance_across_A": "The shortest distance between an atom of the substrate and one of the film.", "interface_dipole_eV": "How far joining raises the film's levels against the substrate's, from where a common vacuum level puts them."}, "search": ["the learned potential PET-MAD, with D3's dispersion, relaxed 32 placings, and has a work of separation of 1.71 J/m² for this one", "Sr₂ZnN₂ ends, before relaxing and in one cell of its face, in SrN, Zn at 2.0 Å", "NiSi ends, before relaxing and in one cell of its face, in Si, Ni at 0.6 Å, Ni at 1.3 Å, Si at 1.9 Å"], "other_endings": [], "bonding": "shortest distance across 1.73 Å (Si–N, the film's atom first); contacts within 1.17 times their covalent radii and 0.7 Å of both atoms' shortest: Si–N 2.3 per nm² at 1.73 Å, Ni–N 1.1 per nm² at 2.19 Å, Ni–Sr 12.4 per nm² at 2.85–3.66 Å, Si–Sr 5.6 per nm² at 3.04–3.56 Å", "structure": {"cell_A": [[3.841, 7.682, 0.0], [-7.682, 7.682, 0.0], [0.0, 0.0, 50.4]], "symbols": "Sr N Zn N Sr Sr N Zn N Sr Sr N Zn N Sr Sr N Zn N Sr Sr N Zn N Sr Sr N Zn N Sr Sr N Zn N Sr Sr N Zn N Sr Sr N Zn N Sr Sr N Zn N Sr Sr N Zn N Sr Sr N Zn N Sr Sr N Zn N Sr Sr N Zn N Sr Sr N Zn N Sr Sr N Zn N Sr Sr N Zn N Sr Sr N Zn N Sr Sr N Zn N Sr Sr N Zn N Sr Sr N Zn N Sr Sr N Zn N Sr Sr N Zn N Sr Sr N Zn N Sr Si Ni Ni Si Si Ni Ni Si Si Ni Ni Si Si Ni Ni Si Si Ni Ni Si Si Ni Ni Si Si Ni Ni Si Si Ni Ni Si Si Ni Ni Si Si Ni Ni Si Si Ni Ni Si Si Ni Ni Si Si Ni Ni Si Si Ni Ni Si Si Ni Ni Si Si Ni Ni Si Si Ni Ni Si Si Ni Ni Si Si Ni Ni Si Si Ni Ni Si Si Ni Ni Si Si Ni Ni Si Si Ni Ni Si Si Ni Ni Si Si Ni Ni Si", "substrate_atoms": 120, "positions_from_the_learned_potential_A": [[0.01, 7.68, 6.5], [-1.92, 5.76, 6.79], [-1.92, 5.76, 8.61], [-1.92, 5.76, 10.44], [-0.0, 7.68, 10.62], [-1.92, 5.76, 12.96], [-0.0, 7.68, 13.16], [-0.0, 7.68, 14.99], [-0.0, 7.68, 16.81], [-1.92, 5.76, 17.01], [-0.0, 7.68, 19.36], [-1.92, 5.76, 19.55], [-1.92, 5.76, 21.38], [-1.92, 5.76, 23.2], [-0.0, 7.68, 23.4], [-1.91, 5.77, 25.76], [-0.01, 7.68, 25.8], [-3.78, 3.88, 27.96], [-3.82, 3.86, 29.82], [-1.8, 5.74, 29.95], [-3.84, 3.84, 6.5], [-1.92, 9.6, 6.79], [-1.92, 9.6, 8.61], [-1.92, 9.6, 10.44], [-0.0, 11.52, 10.62], [-1.92, 9.6, 12.96], [-0.0, 11.52, 13.16], [-0.0, 11.52, 14.99], [-0.0, 11.52, 16.81], [-1.92, 9.6, 17.01], [-0.0, 11.52, 19.36], [-1.92, 9.6, 19.55], [-1.92, 9.6, 21.38], [-1.92, 9.6, 23.2], [-0.0, 11.52, 23.4], [-1.91, 9.6, 25.74], [-0.0, 11.52, 26.13], [-3.93, 7.68, 27.95], [-3.87, 7.69, 29.81], [-1.84, 9.55, 29.68], [-3.84, 7.68, 6.5], [-5.76, 5.76, 6.79], [-5.76, 5.76, 8.61], [-1.92, 13.44, 10.44], [-3.85, 7.68, 10.62], [-1.92, 13.44, 12.96], [-3.84, 7.68, 13.16], [-3.84, 7.68, 14.99], [-3.84, 7.68, 16.81], [-1.92, 13.44, 17.01], [-3.84, 7.68, 19.36], [-1.92, 13.44, 19.55], [-1.92, 13.44, 21.38], [-1.92, 13.44, 23.2], [-3.84, 7.68, 23.4], [-1.92, 13.43, 25.78], [-3.85, 7.69, 26.15], [-3.84, 11.5, 27.62], [-3.84, 11.5, 29.41], [-1.97, 13.12, 29.95], [-3.84, 11.53, 6.5], [-5.76, 9.6, 6.79], [-5.76, 9.6, 8.61], [-5.76, 9.6, 10.44], [-3.85, 11.52, 10.62], [-5.76, 9.6, 12.96], [-3.84, 11.52, 13.16], [-3.84, 11.52, 14.99], [-3.84, 11.52, 16.81], [-5.76, 9.6, 17.01], [-3.84, 11.52, 19.36], [-5.76, 9.6, 19.55], [-5.76, 9.6, 21.38], [-5.76, 9.6, 23.2], [-3.84, 11.52, 23.4], [-5.76, 9.62, 25.75], [-3.84, 11.53, 25.82], [-7.56, 7.7, 27.95], [-7.53, 7.68, 29.82], [-5.85, 10.05, 29.95], [-7.68, 7.68, 6.5], [1.92, 5.76, 6.79], [1.92, 5.76, 8.61], [1.92, 5.76, 10.44], [3.84, 7.68, 10.62], [1.92, 5.76, 12.96], [3.84, 7.68, 13.16], [3.84, 7.68, 14.99], [3.84, 7.68, 16.81], [1.92, 5.76, 17.01], [3.84, 7.68, 19.36], [1.92, 5.76, 19.55], [1.92, 5.76, 21.38], [1.92, 5.76, 23.2], [3.84, 7.68, 23.4], [1.92, 5.76, 25.71], [-7.67, 7.68, 26.15], [-0.05, 3.85, 27.62], [-0.06, 3.92, 29.4], [1.82, 5.81, 29.69], [0.01, 3.84, 6.5], [-1.92, 1.92, 6.79], [-1.92, 1.92, 8.61], [1.92, 9.6, 10.44], [-0.0, 3.84, 10.62], [1.92, 9.6, 12.96], [-0.0, 3.84, 13.16], [-0.0, 3.84, 14.99], [-0.0, 3.84, 16.81], [1.92, 9.6, 17.01], [-0.0, 3.84, 19.36], [1.92, 9.6, 19.55], [1.92, 9.6, 21.38], [1.92, 9.6, 23.2], [-0.0, 3.84, 23.4], [-1.92, 1.92, 25.77], [-0.01, 3.83, 25.82], [0.02, 7.7, 27.6], [0.06, 7.75, 29.38], [1.81, 9.58, 30.05], [0.14, 7.5, 43.9], [1.02, 9.57, 43.68], [-4.0, 4.23, 43.03], [-1.0, 9.77, 42.64], [1.37, 8.87, 41.52], [0.54, 6.68, 41.09], [-0.62, 9.01, 40.4], [0.19, 11.22, 39.89], [0.14, 7.48, 38.91], [0.95, 9.7, 38.4], [-4.04, 4.32, 37.71], [-1.01, 9.79, 37.2], [1.35, 8.94, 36.22], [0.56, 6.76, 35.76], [-0.66, 8.98, 35.02], [0.19, 11.18, 34.46], [0.11, 7.46, 33.51], [1.08, 9.51, 33.21], [-3.94, 3.96, 31.92], [-1.03, 9.69, 32.62], [-2.17, 12.1, 43.9], [-5.13, 6.5, 43.68], [-6.3, 8.84, 43.03], [-3.31, 14.38, 42.64], [-4.78, 5.8, 41.52], [-1.76, 11.29, 41.09], [-2.93, 13.62, 40.4], [-5.95, 8.15, 39.89], [-2.16, 12.09, 38.91], [-5.19, 6.62, 38.4], [-6.34, 8.93, 37.71], [-3.32, 14.4, 37.2], [-4.82, 5.81, 36.27], [-1.77, 11.27, 35.64], [-2.85, 13.54, 35.02], [-5.94, 8.0, 34.61], [-2.11, 11.99, 33.34], [-5.41, 6.55, 32.82], [-5.88, 9.02, 32.6], [-7.33, 7.48, 31.52], [-0.63, 1.35, 43.9], [0.25, 3.42, 43.68], [-0.92, 5.77, 43.03], [-1.77, 3.62, 42.64], [0.6, 2.72, 41.52], [-0.23, 0.54, 41.09], [-1.39, 2.87, 40.4], [-0.58, 5.08, 39.89], [-0.63, 1.34, 38.91], [0.19, 3.55, 38.4], [-0.97, 5.86, 37.71], [-1.78, 3.64, 37.2], [0.61, 2.8, 36.21], [-0.22, 0.59, 35.72], [-1.36, 2.86, 35.03], [-0.51, 5.01, 34.79], [-0.41, 1.37, 33.45], [0.36, 3.5, 33.23], [-0.91, 5.7, 32.68], [-1.77, 3.68, 32.63], [-2.94, 5.96, 43.9], [-2.05, 8.03, 43.68], [-3.23, 10.38, 43.03], [-4.07, 8.23, 42.64], [-1.7, 7.33, 41.52], [-2.53, 5.15, 41.09], [-3.7, 7.48, 40.4], [-2.88, 9.69, 39.89], [-2.93, 5.95, 38.91], [-2.12, 8.16, 38.4], [-3.27, 10.47, 37.71], [-4.08, 8.25, 37.2], [-1.78, 7.35, 36.2], [-2.61, 5.14, 35.68], [-3.76, 7.35, 34.99], [-2.88, 9.49, 34.55], [-3.2, 5.82, 33.29], [-2.2, 7.86, 32.99], [-3.29, 10.06, 32.38], [-4.04, 7.94, 31.49], [-5.24, 10.57, 43.9], [-4.36, 12.64, 43.68], [2.15, 7.31, 43.03], [1.3, 5.16, 42.64], [-4.01, 11.94, 41.52], [-4.84, 9.76, 41.09], [1.68, 4.4, 40.4], [2.5, 6.62, 39.89], [-5.24, 10.56, 38.91], [-4.42, 12.77, 38.4], [2.11, 7.39, 37.71], [1.29, 5.18, 37.2], [-3.98, 11.99, 36.24], [-4.84, 9.78, 35.64], [1.77, 4.48, 35.06], [2.64, 6.58, 34.62], [-5.01, 10.95, 33.39], [-4.01, 13.11, 32.76], [2.18, 7.41, 32.56], [1.4, 5.33, 32.68]], "relaxed_positions_A": [[0.01, 7.68, 6.5], [-1.92, 5.76, 6.79], [-1.92, 5.76, 8.61], [-1.92, 5.76, 10.44], [-0.0, 7.68, 10.62], [-1.92, 5.76, 12.96], [0.0, 7.68, 13.16], [0.0, 7.68, 14.99], [0.0, 7.68, 16.81], [-1.92, 5.76, 17.01], [0.0, 7.68, 19.36], [-1.92, 5.76, 19.55], [-1.92, 5.76, 21.38], [-1.92, 5.76, 23.2], [0.0, 7.68, 23.4], [-1.91, 5.76, 25.76], [-0.01, 7.68, 25.81], [-3.79, 3.88, 27.92], [-3.81, 3.86, 29.77], [-1.8, 5.74, 29.96], [-3.84, 3.84, 6.5], [-1.92, 9.6, 6.79], [-1.92, 9.6, 8.61], [-1.92, 9.6, 10.44], [-0.0, 11.52, 10.62], [-1.92, 9.6, 12.96], [0.0, 11.52, 13.16], [0.0, 11.52, 14.99], [0.0, 11.52, 16.81], [-1.92, 9.6, 17.01], [0.0, 11.52, 19.36], [-1.92, 9.6, 19.55], [-1.92, 9.6, 21.38], [-1.92, 9.6, 23.2], [0.0, 11.52, 23.4], [-1.91, 9.61, 25.75], [0.01, 11.52, 26.08], [-3.93, 7.68, 27.97], [-3.85, 7.7, 29.83], [-1.81, 9.55, 29.73], [-3.84, 7.68, 6.5], [-5.76, 5.76, 6.79], [-5.76, 5.76, 8.61], [-1.92, 13.44, 10.44], [-3.85, 7.68, 10.62], [-1.92, 13.44, 12.96], [-3.84, 7.68, 13.16], [-3.84, 7.68, 14.99], [-3.84, 7.68, 16.81], [-1.92, 13.44, 17.01], [-3.84, 7.68, 19.36], [-1.92, 13.44, 19.55], [-1.92, 13.44, 21.38], [-1.92, 13.44, 23.2], [-3.84, 7.68, 23.4], [-1.92, 13.42, 25.79], [-3.85, 7.69, 26.16], [-3.83, 11.51, 27.61], [-3.83, 11.53, 29.39], [-1.94, 13.14, 29.95], [-3.84, 11.53, 6.5], [-5.76, 9.6, 6.79], [-5.76, 9.6, 8.61], [-5.76, 9.6, 10.44], [-3.85, 11.52, 10.62], [-5.76, 9.6, 12.96], [-3.84, 11.52, 13.16], [-3.84, 11.52, 14.99], [-3.84, 11.52, 16.81], [-5.76, 9.6, 17.01], [-3.84, 11.52, 19.36], [-5.76, 9.6, 19.55], [-5.76, 9.6, 21.38], [-5.76, 9.6, 23.2], [-3.84, 11.52, 23.4], [-5.76, 9.63, 25.76], [-3.83, 11.52, 25.81], [-7.54, 7.7, 28.0], [-7.53, 7.67, 29.87], [-5.81, 10.03, 29.96], [-7.68, 7.68, 6.5], [1.92, 5.76, 6.79], [1.92, 5.76, 8.61], [1.92, 5.76, 10.44], [3.84, 7.68, 10.62], [1.92, 5.76, 12.96], [3.84, 7.68, 13.16], [3.84, 7.68, 14.99], [3.84, 7.68, 16.81], [1.92, 5.76, 17.01], [3.84, 7.68, 19.36], [1.92, 5.76, 19.55], [1.92, 5.76, 21.38], [1.92, 5.76, 23.2], [3.84, 7.68, 23.4], [1.91, 5.75, 25.72], [-7.66, 7.68, 26.2], [-0.05, 3.85, 27.63], [-0.06, 3.89, 29.41], [1.84, 5.81, 29.73], [0.01, 3.84, 6.5], [-1.92, 1.92, 6.79], [-1.92, 1.92, 8.61], [1.92, 9.6, 10.44], [-0.0, 3.84, 10.62], [1.92, 9.6, 12.96], [0.0, 3.84, 13.16], [0.0, 3.84, 14.99], [0.0, 3.84, 16.81], [1.92, 9.6, 17.01], [0.0, 3.84, 19.36], [1.92, 9.6, 19.55], [1.92, 9.6, 21.38], [1.92, 9.6, 23.2], [0.0, 3.84, 23.4], [-1.92, 1.92, 25.78], [0.0, 3.83, 25.82], [0.03, 7.7, 27.61], [0.09, 7.74, 29.39], [1.85, 9.62, 30.06], [0.12, 7.48, 43.89], [1.0, 9.56, 43.67], [-4.01, 4.22, 43.03], [-1.02, 9.76, 42.64], [1.35, 8.86, 41.52], [0.53, 6.67, 41.09], [-0.64, 9.0, 40.4], [0.18, 11.21, 39.88], [0.12, 7.47, 38.91], [0.94, 9.69, 38.4], [-4.06, 4.31, 37.71], [-1.03, 9.78, 37.19], [1.33, 8.94, 36.21], [0.56, 6.75, 35.73], [-0.67, 8.97, 35.0], [0.16, 11.18, 34.47], [0.1, 7.49, 33.46], [1.07, 9.52, 33.2], [-3.95, 3.96, 31.96], [-1.06, 9.73, 32.67], [-2.19, 12.09, 43.89], [-5.14, 6.49, 43.67], [-6.32, 8.83, 43.03], [-3.32, 14.37, 42.64], [-4.79, 5.78, 41.52], [-1.78, 11.28, 41.09], [-2.94, 13.61, 40.4], [-5.97, 8.14, 39.88], [-2.18, 12.08, 38.91], [-5.21, 6.61, 38.4], [-6.36, 8.92, 37.71], [-3.33, 14.39, 37.19], [-4.83, 5.8, 36.26], [-1.8, 11.25, 35.63], [-2.85, 13.5, 34.99], [-5.97, 7.96, 34.61], [-2.14, 11.98, 33.31], [-5.45, 6.54, 32.8], [-5.86, 9.01, 32.62], [-7.32, 7.48, 31.57], [-0.65, 1.34, 43.89], [0.23, 3.41, 43.67], [-0.94, 5.76, 43.03], [-1.79, 3.61, 42.64], [0.59, 2.71, 41.52], [-0.24, 0.53, 41.09], [-1.41, 2.86, 40.4], [-0.59, 5.07, 39.88], [-0.64, 1.33, 38.91], [0.17, 3.54, 38.4], [-0.98, 5.85, 37.71], [-1.8, 3.63, 37.19], [0.59, 2.8, 36.21], [-0.25, 0.58, 35.72], [-1.37, 2.87, 35.01], [-0.52, 4.99, 34.81], [-0.41, 1.4, 33.45], [0.33, 3.51, 33.17], [-0.93, 5.7, 32.7], [-1.8, 3.71, 32.68], [-2.96, 5.95, 43.89], [-2.07, 8.02, 43.67], [-3.24, 10.37, 43.03], [-4.09, 8.22, 42.64], [-1.72, 7.32, 41.52], [-2.55, 5.14, 41.09], [-3.71, 7.47, 40.4], [-2.9, 9.68, 39.88], [-2.95, 5.94, 38.91], [-2.14, 8.15, 38.4], [-3.29, 10.46, 37.71], [-4.1, 8.24, 37.19], [-1.8, 7.34, 36.19], [-2.63, 5.13, 35.66], [-3.77, 7.33, 34.97], [-2.89, 9.47, 34.57], [-3.22, 5.86, 33.24], [-2.19, 7.87, 32.96], [-3.33, 10.02, 32.42], [-4.03, 7.89, 31.53], [-5.26, 10.56, 43.89], [-4.37, 12.63, 43.67], [2.13, 7.29, 43.03], [1.29, 5.15, 42.64], [-4.02, 11.93, 41.52], [-4.85, 9.75, 41.09], [1.66, 4.39, 40.4], [2.48, 6.6, 39.88], [-5.25, 10.54, 38.91], [-4.44, 12.76, 38.4], [2.09, 7.38, 37.71], [1.28, 5.17, 37.19], [-4.01, 11.97, 36.22], [-4.86, 9.74, 35.61], [1.74, 4.45, 35.04], [2.65, 6.55, 34.63], [-5.05, 11.01, 33.31], [-4.02, 13.13, 32.72], [2.2, 7.43, 32.59], [1.39, 5.37, 32.75]], "largest_force_eV_per_A": 0.02}, "notes_on_the_results": {"warnings": ["The slab of Sr₂ZnN₂ carries a field, by which its levels are put 0.25 eV lower at the interface than in its middle. The values are less sure for that.", "Alone, the slab of Sr₂ZnN₂ has states deep in its gap, as a face that isn't fully reconstructed does. Its bare levels, the dipole and the work may therefore be far from a real surface's, and so may the line-up where the crystals hardly bond."]}, "run_times": ["structure search with the learned potential PET-MAD and D3 (220 atoms): 392 s on 16 vCPUs (AMD EPYC).", "r²SCAN+rVV10 potentials and edges of a bulk crystal in our DFT code (5 atoms): 4 s on 16 vCPUs (AMD EPYC).", "HSE06 band edges of a bulk crystal in our DFT code (5 atoms): 6 s on 16 vCPUs (AMD EPYC).", "r²SCAN+rVV10 relaxation of a slab in our DFT code (220 atoms): 5,834 s on 16 vCPUs (AMD EPYC).", "r²SCAN+rVV10 single point of a slab in our DFT code (220 atoms): 1,872 s on 60 vCPUs (Intel Xeon).", "r²SCAN+rVV10 relaxation of a slab in our DFT code, 2 runs (100 to 120 atoms): 89 to 137 s each on 16 vCPUs (AMD EPYC).", "r²SCAN+rVV10 single point of a slab in our DFT code, 2 runs (100 to 120 atoms): 117 to 176 s each on 16 vCPUs (AMD EPYC)."]}